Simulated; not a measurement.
{"material": "I4₁/amd SrCu₂O₂(100) on R-3 MgPdF₆(01-12)", "family": "junctions of semiconductors and insulators", "design": {"substrate": "MgPdF6", "film": "SrCu2O2", "fit": 1}, "method": "One abrupt interface between two stoichiometric slabs in vacuum, at 0 K, with the film strained to the substrate. Indices are on the axes of each space group's standard setting. Each crystal was relaxed beforehand in r²SCAN+rVV10 in VASP. The learned potential PET-MAD ranked its faces and endings, and with D3 chose the arrangement, and but for magnetic metals and some other magnets set the film's thinning and inner displacements and each slab's far face, which DFT holds as they are. r²SCAN+rVV10 in our DFT code (PAW, 480 eV, dipole correction) relaxed up to 6 Å on each side of the interface, and the same atoms of each slab alone, for up to three pairs of endings. The values are those of the pair with the highest work of separation less the cost of its two cuts, which is the potential's less what the bare slabs gain in DFT. Band edges are those of the unstrained bulk crystals in HSE06, plus any spin–orbit shift from r²SCAN in VASP, lined up by the atoms' potentials in each slab's middle, and followed to the interface along any field there.", "check_against_measurements": {"summary": "The valence offsets were compared with published measurements on 103 pairs, whatever face was measured, and the conduction offsets on 40, many of them derived from measured gaps. They were 0.91 and 0.93 eV off (root mean square). Half of the valence offsets were within 0.38 eV, but 19 missed by over 1 eV, and the worst by 3.9 eV. Sorted afterwards, those with a face that is said to be made neutral by a partly filled plane, or with a warning of a field, did no better than predicting no change, and those with a gap of over 6 eV were about 1.2 eV off. The work and the dipole are unchecked. About a fifth of the library was added after this comparison: most of its magnets, ordered alloys and semimetals, every crystal of over 24 atoms, and those with Pr, Nd or a noble gas.", "properties": {"valence offset": {"bar": "missed, with a mean error in a change of 0.92 eV, against a bar of 0.35 and 1.76 for predicting no change", "least_change_taken_as_resolved": "0.95 eV"}, "conduction offset": {"bar": "missed, with a mean error in a change of 0.70 eV, against a bar of 0.35 and 1.42 for predicting no change", "least_change_taken_as_resolved": "0.95 eV"}}}, "known_limit": "Our DFT code often warns that a k-mesh, which is shifted off Γ, lacks the crystal's symmetry. For 107 bulk crystals with that warning, the HSE06 gaps were within 0.1 eV of VASP's. Its effect on the slabs is untested.", "warnings": ["Nothing tests how far the two crystals would react in time, or whether this interface could be grown. Other faces, endings or oxygen contents can give very different values."], "caution": "Some of these results are doubtful; see the notes after them.", "substrate": {"formula": "MgPdF6", "space_group": "R-3", "lattice_lengths_A": [4.859, 4.859, 13.521], "face": "(01-12)", "cells_in_the_ending": 1, "outer_planes_before_relaxing": "F, F₂ at 1.2 Å, MgPd at 1.8 Å, F₂ at 2.3 Å (the cut goes through a plane of F₂, and leaves it partly filled, with F)", "on_the_relaxed_bare_face": "each element's outermost atom lies at a depth of 0.0 Å for F, 1.7 Å for Pd and 1.9 Å for Mg", "hse06_gap_eV": 4.24, "r2scan_rvv10_gap_without_spin_orbit_coupling_eV": 2.47, "spin_orbit_coupling_included": true, "bare_ionisation_energy_eV": 11.01, "bare_electron_affinity_eV": 6.78}, "film": {"formula": "SrCu2O2", "space_group": "I4_1/amd", "lattice_lengths_A": [5.418, 5.418, 9.833], "face": "(100)", "cells_in_the_ending": 1, "outer_planes_before_relaxing": "Cu, Sr₂Cu₂O₄ at 1.4 Å, Cu₂ at 2.7 Å (the cut goes through a plane of Cu₂, and leaves it partly filled, with Cu)", "on_the_relaxed_bare_face": "each element's outermost atom lies at a depth of 0.0 Å for Cu, 0.4 Å for O and 0.5 Å for Sr", "note": "The lattice lengths are the unstrained crystal's, and the bare levels the strained film's.", "hse06_gap_eV": 3.09, "r2scan_rvv10_gap_without_spin_orbit_coupling_eV": 2.03, "spin_orbit_coupling_included": true, "bare_ionisation_energy_eV": 4.72, "bare_electron_affinity_eV": 1.63}, "fit": "1 cell of SrCu₂O₂(100) on 2 of MgPdF₆(01-12), with [010] along [01-1-1], in 51.6 Å² and 166 atoms; the film is strained by −1.2% and −2.0% in the plane and +1.7% along its normal", "values": {"valence_offset_eV": 2.59, "conduction_offset_eV": 1.45, "work_of_separation_J_per_m2": 1.92, "shortest_distance_across_A": 1.9, "interface_dipole_eV": -3.7, "alignment": "staggered (type II), with the lower conduction edge in MgPdF₆ and the higher valence edge in SrCu₂O₂"}, "standard_errors": {}, "definitions": {"valence_offset_eV": "The film's valence edge less the substrate's.", "conduction_offset_eV": "The film's conduction edge less the substrate's.", "work_of_separation_J_per_m2": "The energy to part the interface into two relaxed slabs, with the film still strained.", "shortest_distance_across_A": "The shortest distance between an atom of the substrate and one of the film.", "interface_dipole_eV": "How far joining raises the film's levels against the substrate's, from where a common vacuum level puts them."}, "search": ["the learned potential PET-MAD, with D3's dispersion, relaxed 32 placings, and has a work of separation of 2.16 J/m² for this one", "MgPdF₆ ends, before relaxing and in one cell of its face, in F, F₂ at 1.2 Å, MgPd at 1.8 Å, F₂ at 2.3 Å (the cut goes through a plane of F₂, and leaves it partly filled, with F)", "SrCu₂O₂ ends, before relaxing and in one cell of its face, in Cu, Sr₂Cu₂O₄ at 1.4 Å, Cu₂ at 2.7 Å (the cut goes through a plane of Cu₂, and leaves it partly filled, with Cu)"], "other_endings": [], "bonding": "shortest distance across 1.90 Å (Cu–F, the film's atom first); contacts within 1.17 times their covalent radii and 0.7 Å of both atoms' shortest: Cu–F 3.9 per nm² at 1.90–2.05 Å, Sr–F 15.5 per nm² at 2.35–2.92 Å", "structure": {"cell_A": [[0.0, 5.309, 0.0], [-9.718, 0.0, 0.0], [0.0, 0.0, 53.76]], "symbols": "F F F Mg Pd F F F F F F Mg Pd F F F F F F Mg Pd F F F F F F Mg Pd F F F F F F Mg Pd F F F F F F Mg Pd F F F F F F Mg Pd F F F F F F Mg Pd F F F F F F Mg Pd F F F F F F Mg Pd F F F F F F Mg Pd F F F F F F Mg Pd F F F Cu Sr Sr Cu Cu O O O O Cu Cu Sr Sr Cu Cu O O O O Cu Cu Sr Sr Cu Cu O O O O Cu Cu Sr Sr Cu Cu O O O O Cu Cu Sr Sr Cu Cu O O O O Cu Cu Sr Sr Cu Cu O O O O Cu Cu Sr Sr Cu Cu O O O O Cu", "substrate_atoms": 96, "positions_from_the_learned_potential_A": [[-0.69, 2.33, 6.54], [-3.31, 3.16, 7.73], [-3.98, 0.51, 7.73], [-2.51, 4.76, 8.48], [-4.85, 2.14, 8.26], [-0.84, 3.79, 8.78], [-1.54, 1.12, 8.77], [-4.14, 1.93, 10.08], [-3.23, 4.59, 10.25], [-0.9, 0.05, 11.38], [-1.62, 2.74, 11.4], [-4.85, 1.72, 11.92], [-2.44, 4.38, 11.98], [-3.25, 0.71, 12.5], [-3.99, 3.4, 12.52], [-1.69, 4.15, 13.72], [-0.74, 1.51, 13.79], [-3.3, 2.26, 14.99], [-4.04, 4.95, 15.01], [-2.43, 3.95, 15.54], [-4.86, 1.29, 15.54], [-0.82, 2.94, 16.07], [-1.56, 0.32, 16.09], [-4.12, 1.07, 17.29], [-3.17, 3.74, 17.36], [-0.87, 4.49, 18.56], [-1.61, 1.87, 18.58], [-4.86, 0.86, 19.11], [-2.43, 3.52, 19.11], [-3.25, 5.16, 19.65], [-3.99, 2.54, 19.66], [-1.69, 3.29, 20.87], [-0.74, 0.65, 20.93], [-3.3, 1.4, 22.14], [-4.04, 4.09, 22.15], [-2.44, 3.09, 22.69], [-4.85, 0.43, 22.67], [-0.85, 2.05, 23.27], [-1.55, 4.77, 23.29], [-4.01, 0.22, 24.41], [-3.17, 2.9, 24.54], [-0.76, 3.46, 25.7], [-0.81, 4.89, 27.88], [-4.82, 5.16, 26.06], [-2.34, 2.42, 26.22], [-4.14, 4.27, 27.64], [-3.92, 1.39, 26.92], [-1.6, 2.0, 28.0], [-5.55, 2.33, 6.54], [-8.17, 3.16, 7.73], [-8.84, 0.51, 7.73], [-7.37, 4.76, 8.48], [-9.71, 2.14, 8.26], [-5.69, 3.79, 8.78], [-6.39, 1.12, 8.77], [-9.0, 1.93, 10.08], [-8.09, 4.59, 10.25], [-5.76, 0.05, 11.38], [-6.48, 2.74, 11.4], [-9.71, 1.72, 11.92], [-7.3, 4.38, 11.98], [-8.11, 0.71, 12.5], [-8.84, 3.4, 12.52], [-6.55, 4.15, 13.72], [-5.59, 1.51, 13.79], [-8.16, 2.26, 14.99], [-8.9, 4.95, 15.01], [-7.29, 3.95, 15.54], [-9.72, 1.29, 15.54], [-5.68, 2.94, 16.07], [-6.42, 0.32, 16.09], [-8.98, 1.07, 17.29], [-8.02, 3.74, 17.36], [-5.73, 4.49, 18.56], [-6.47, 1.87, 18.58], [-9.72, 0.86, 19.11], [-7.29, 3.52, 19.11], [-8.11, 5.16, 19.65], [-8.84, 2.54, 19.66], [-6.55, 3.29, 20.87], [-5.59, 0.65, 20.93], [-8.16, 1.4, 22.14], [-8.9, 4.09, 22.15], [-7.28, 3.09, 22.66], [-0.01, 0.43, 22.68], [-5.69, 2.06, 23.25], [-6.39, 4.74, 23.27], [-9.02, 0.26, 24.48], [-8.05, 2.87, 24.56], [-5.69, 3.43, 25.68], [-6.49, 0.76, 25.68], [-9.57, 5.06, 26.21], [-7.23, 2.45, 26.25], [-8.06, 4.07, 27.08], [-8.78, 1.46, 26.97], [-6.34, 2.09, 27.98], [-4.7, 2.78, 47.22], [-2.91, 0.13, 46.65], [-0.4, 2.78, 46.7], [-6.59, 1.43, 46.68], [-6.59, 4.13, 46.68], [-2.87, 2.78, 46.78], [-0.55, 0.13, 46.66], [-5.34, 0.13, 46.51], [-7.78, 2.78, 46.49], [-9.03, 0.12, 45.35], [-3.68, 2.78, 45.04], [-7.68, 2.78, 43.94], [-5.3, 0.12, 43.92], [-1.62, 4.11, 43.94], [-1.62, 1.45, 43.94], [-7.76, 0.12, 44.0], [-5.19, 2.78, 43.91], [-0.37, 2.78, 43.87], [-2.88, 0.12, 43.95], [-4.05, 2.77, 42.49], [-8.91, 0.13, 42.58], [-2.79, 0.11, 41.17], [-0.36, 2.78, 41.17], [-6.44, 1.45, 41.17], [-6.43, 4.1, 41.17], [-2.8, 2.74, 41.17], [-0.36, 0.15, 41.17], [-5.19, 0.12, 41.17], [-7.69, 2.78, 41.17], [-8.87, 0.12, 39.79], [-4.01, 2.77, 39.79], [-7.65, 2.77, 38.41], [-5.22, 0.13, 38.41], [-1.58, 4.1, 38.41], [-1.57, 1.45, 38.41], [-7.66, 0.09, 38.41], [-5.22, 2.81, 38.41], [-0.33, 2.77, 38.41], [-2.83, 0.13, 38.41], [-4.01, 2.77, 37.04], [-8.87, 0.12, 37.03], [-2.79, 0.11, 35.66], [-0.36, 2.78, 35.66], [-6.44, 1.45, 35.66], [-6.43, 4.1, 35.66], [-2.8, 2.74, 35.66], [-0.36, 0.15, 35.66], [-5.19, 0.12, 35.66], [-7.69, 2.78, 35.66], [-8.82, 0.16, 34.31], [-4.0, 2.77, 34.27], [-7.76, 2.78, 32.81], [-5.18, 0.13, 32.86], [-1.55, 4.12, 32.51], [-1.69, 1.46, 32.97], [-7.69, 0.2, 32.88], [-5.25, 2.79, 32.96], [-0.45, 2.76, 33.18], [-2.81, 0.05, 33.16], [-4.19, 2.78, 31.44], [-9.07, 5.31, 31.67], [-2.77, 0.16, 29.32], [-9.53, 3.1, 29.04], [-6.33, 1.45, 30.21], [-6.33, 4.1, 30.23], [-3.23, 2.77, 29.96], [-0.79, 4.72, 30.78], [-5.12, 0.12, 30.37], [-7.58, 2.77, 30.41], [-4.68, 2.73, 28.81]], "relaxed_positions_A": [[-0.69, 2.33, 6.54], [-3.31, 3.16, 7.73], [-3.98, 0.51, 7.73], [-2.51, 4.76, 8.48], [-4.85, 2.14, 8.26], [-0.84, 3.79, 8.78], [-1.54, 1.12, 8.77], [-4.14, 1.93, 10.08], [-3.23, 4.59, 10.25], [-0.9, 0.05, 11.38], [-1.62, 2.74, 11.4], [-4.85, 1.72, 11.92], [-2.44, 4.38, 11.98], [-3.25, 0.71, 12.5], [-3.99, 3.4, 12.52], [-1.69, 4.15, 13.72], [-0.74, 1.51, 13.79], [-3.3, 2.26, 14.99], [-4.04, 4.95, 15.01], [-2.43, 3.95, 15.54], [-4.86, 1.29, 15.54], [-0.82, 2.94, 16.07], [-1.56, 0.32, 16.09], [-4.12, 1.07, 17.29], [-3.17, 3.74, 17.36], [-0.87, 4.49, 18.56], [-1.61, 1.87, 18.58], [-4.86, 0.86, 19.11], [-2.43, 3.52, 19.11], [-3.25, 5.16, 19.65], [-3.99, 2.54, 19.66], [-1.69, 3.29, 20.87], [-0.74, 0.65, 20.93], [-3.3, 1.4, 22.14], [-4.04, 4.09, 22.15], [-2.44, 3.09, 22.72], [-4.85, 0.43, 22.67], [-0.83, 2.06, 23.24], [-1.55, 4.78, 23.25], [-4.03, 0.21, 24.4], [-3.14, 2.9, 24.53], [-0.79, 3.56, 25.7], [-0.82, 4.92, 27.93], [-4.85, 5.12, 26.09], [-2.33, 2.47, 26.25], [-4.21, 4.29, 27.69], [-3.86, 1.36, 26.91], [-1.59, 2.06, 28.03], [-5.55, 2.33, 6.54], [-8.17, 3.16, 7.73], [-8.84, 0.51, 7.73], [-7.37, 4.76, 8.48], [-9.71, 2.14, 8.26], [-5.69, 3.79, 8.78], [-6.39, 1.12, 8.77], [-9.0, 1.93, 10.08], [-8.09, 4.59, 10.25], [-5.76, 0.05, 11.38], [-6.48, 2.74, 11.4], [-9.71, 1.72, 11.92], [-7.3, 4.38, 11.98], [-8.11, 0.71, 12.5], [-8.84, 3.4, 12.52], [-6.55, 4.15, 13.72], [-5.59, 1.51, 13.79], [-8.16, 2.26, 14.99], [-8.9, 4.95, 15.01], [-7.29, 3.95, 15.54], [-9.72, 1.29, 15.54], [-5.68, 2.94, 16.07], [-6.42, 0.32, 16.09], [-8.98, 1.07, 17.29], [-8.02, 3.74, 17.36], [-5.73, 4.49, 18.56], [-6.47, 1.87, 18.58], [-9.72, 0.86, 19.11], [-7.29, 3.52, 19.11], [-8.11, 5.16, 19.65], [-8.84, 2.54, 19.66], [-6.55, 3.29, 20.87], [-5.59, 0.65, 20.93], [-8.16, 1.4, 22.14], [-8.9, 4.09, 22.15], [-7.29, 3.08, 22.71], [-0.0, 0.43, 22.68], [-5.68, 2.06, 23.22], [-6.39, 4.76, 23.23], [-9.03, 0.28, 24.47], [-8.05, 2.93, 24.52], [-5.62, 3.37, 25.63], [-6.51, 0.61, 25.71], [-9.51, 5.1, 26.29], [-7.21, 2.47, 26.23], [-8.1, 4.16, 27.24], [-8.82, 1.55, 26.95], [-6.32, 2.09, 27.97], [-4.66, 2.81, 47.23], [-2.88, 0.15, 46.66], [-0.37, 2.81, 46.71], [-6.56, 1.46, 46.69], [-6.56, 4.15, 46.69], [-2.84, 2.81, 46.79], [-0.52, 0.15, 46.67], [-5.31, 0.15, 46.52], [-7.74, 2.81, 46.5], [-9.0, 0.15, 45.36], [-3.64, 2.8, 45.06], [-7.64, 2.81, 43.95], [-5.27, 0.15, 43.93], [-1.58, 4.13, 43.95], [-1.58, 1.47, 43.95], [-7.73, 0.15, 44.01], [-5.15, 2.81, 43.92], [-0.33, 2.81, 43.88], [-2.85, 0.15, 43.96], [-4.02, 2.79, 42.5], [-8.88, 0.15, 42.59], [-2.76, 0.14, 41.18], [-0.33, 2.8, 41.18], [-6.41, 1.47, 41.18], [-6.4, 4.13, 41.18], [-2.77, 2.77, 41.18], [-0.33, 0.18, 41.18], [-5.16, 0.14, 41.18], [-7.65, 2.81, 41.18], [-8.83, 0.14, 39.8], [-3.98, 2.8, 39.8], [-7.62, 2.79, 38.42], [-5.19, 0.15, 38.42], [-1.55, 4.13, 38.42], [-1.54, 1.47, 38.42], [-7.63, 0.11, 38.42], [-5.19, 2.83, 38.42], [-0.3, 2.8, 38.42], [-2.79, 0.15, 38.42], [-3.98, 2.8, 37.05], [-8.83, 0.14, 37.04], [-2.76, 0.14, 35.67], [-0.33, 2.8, 35.67], [-6.41, 1.47, 35.67], [-6.4, 4.13, 35.67], [-2.77, 2.77, 35.67], [-0.33, 0.18, 35.67], [-5.16, 0.14, 35.67], [-7.65, 2.81, 35.67], [-8.77, 0.18, 34.34], [-3.96, 2.79, 34.28], [-7.72, 2.79, 32.87], [-5.17, 0.15, 32.93], [-1.61, 4.06, 32.53], [-1.63, 1.44, 32.92], [-7.68, 0.22, 32.86], [-5.23, 2.82, 32.98], [-0.42, 2.76, 33.09], [-2.79, 0.07, 33.09], [-4.26, 2.81, 31.41], [-9.17, 5.29, 31.79], [-2.75, 0.15, 29.32], [-9.47, 3.12, 29.04], [-6.27, 1.45, 30.26], [-6.25, 4.08, 30.27], [-3.27, 2.76, 29.94], [-0.83, 4.72, 30.84], [-5.07, 0.13, 30.4], [-7.52, 2.78, 30.44], [-4.71, 2.65, 28.81]], "largest_force_eV_per_A": 0.041}, "notes_on_the_results": {"warnings": ["MgPdF₆'s bare levels, and so the dipole, are those of its partly filled plane, and may be far from a real surface's. So may the line-up, where the crystals hardly bond.", "SrCu₂O₂'s bare levels, and so the dipole, are those of its partly filled plane, and may be far from a real surface's. So may the line-up, where the crystals hardly bond.", "The joined cell has next to no gap in r²SCAN, so the offsets depend on how the states there are filled.", "The joined cell has rearranged, moving an atom of F in MgPdF₆ by 2.7 Å and an atom of Sr in SrCu₂O₂ by 1.3 Å, and another search could end elsewhere.", "The crystals have begun to react or mix, and the values include that. These atoms have lost at least half of their shortest bonds to their own crystal, and are bonded to the other: 1 F of MgPdF₆ (from Pd to Sr), 1 F of MgPdF₆ (from Pd to Cu) and 1 Sr of SrCu₂O₂ (from O to F)."]}, "run_times": ["structure search with the learned potential PET-MAD and D3 (166 atoms): 417 s on 16 vCPUs (Intel Xeon).", "r²SCAN+rVV10 potentials and edges of a bulk crystal in our DFT code, 2 runs (8 to 10 atoms): 8 to 14 s each on 16 vCPUs (Intel Xeon).", "HSE06 band edges of a bulk crystal in our DFT code, 2 runs (8 to 10 atoms): 11 to 21 s each on 16 vCPUs (AMD EPYC, Intel Xeon).", "r²SCAN+rVV10 relaxation of a slab in our DFT code, 3 runs (70 to 166 atoms): 78 to 1,646 s each on 16 vCPUs (Intel Xeon).", "r²SCAN+rVV10 single point of a slab in our DFT code, 3 runs (70 to 166 atoms): 68 to 634 s each on 16 vCPUs (Intel Xeon)."]}